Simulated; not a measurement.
{"series": "Competing phases: perovskite BaTiO₃ with 2 M for Ba and 2 Hf for Ti in 8 formula units, with its cations in a quasi-random order, stress-free", "what_changes": "M", "about": "These values are gathered from the members' own records, and the series may have further members that aren't given here. A pair of members is compared in the methods that have both. The methods disagree on it if two put it in opposite orders, each by more than any stated margin, and it's otherwise too close to tell if one is within that margin. Signs are counted likewise. A percentage is null where the mean size is within the margin. Agreement between methods doesn't show that they're right.", "quantities": [{"quantity": "its energy over the compounds into which it could split, in meV per formula unit", "methods_and_checks": ["DFT in VASP at 0 K, in small ordered cells, from structures that the learned potential PET-MAD proposed. Each functional has its own relaxations, but for HSE06, which is on the r²SCAN+rVV10 structures. For such cells it has no check against measurements. A doped cell is one arrangement in one shape of cell, either of which can decide the sign of a change."], "members": [{"member": "Ca", "note": "As the cell repeats, its added Ca and Hf atoms form endless rows of sites under 4 Å apart.", "r²SCAN+rVV10": 114.9, "PBEsol": 115.0, "LDA": 143.4, "HSE06": 85.3}, {"member": "Sr", "note": "As the cell repeats, its added Sr and Hf atoms form endless rows of sites under 4 Å apart.", "r²SCAN+rVV10": 1.3, "PBEsol": 17.8, "LDA": 30.8, "HSE06": -7.2}], "agreement": {"margin": 1.5, "all methods": {"on_each_member's_sign": {"agree": 1, "disagree": 1}, "on_each_pair's_order": {"agree": 1, "disagree": 0}}, "PBEsol against r²SCAN+rVV10": {"on_each_member's_sign": {"agree": 1, "disagree": 0, "too_close_to_tell": 1}, "on_each_pair's_order": {"agree": 1, "disagree": 0}, "mean_difference": 8.3, "mean_absolute_difference_as_percent_of_the_mean_size": 14.3, "mean_absolute_difference_in_changes_between_members_as_percent_of_their_mean_size": 14.4}, "LDA against r²SCAN+rVV10": {"on_each_member's_sign": {"agree": 1, "disagree": 0, "too_close_to_tell": 1}, "on_each_pair's_order": {"agree": 1, "disagree": 0}, "mean_difference": 29.0, "mean_absolute_difference_as_percent_of_the_mean_size": 49.9, "mean_absolute_difference_in_changes_between_members_as_percent_of_their_mean_size": 0.9}, "HSE06 against r²SCAN+rVV10": {"on_each_member's_sign": {"agree": 1, "disagree": 0, "too_close_to_tell": 1}, "on_each_pair's_order": {"agree": 1, "disagree": 0}, "mean_difference": -19.1, "mean_absolute_difference_as_percent_of_the_mean_size": 32.8, "mean_absolute_difference_in_changes_between_members_as_percent_of_their_mean_size": 18.6}}}]}